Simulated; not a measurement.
{"formula": "In5GaS6", "space_group": "P2_1/m", "property": "Bader charges", "method": {"name": "r²SCAN, with Bader's analysis of the density", "program": "our DFT code", "known_error": "In our tests on over 100 crystals, our DFT code's and VASP's mean charges of an element differed by 0.01 e in the median, and by about 0.3 e at most, in perchlorates, where our DFT code's match a calculation with all the electrons."}, "notes": ["Sites are numbered by element in the order of the structure's list, and are given only where an element's atoms differ by 0.05 e or more.", "A Bader charge is not an oxidation state: in a salt it's usually smaller, and in an alloy it also counts how the atoms share the space.", "Our own script averages the atoms' charges, and gives any maximum of the density on a bond between two like atoms of a non-metal or metalloid to those atoms.", "The remaining notes are on the crystal's structure and ground state.", "The gap in r²SCAN is typically 20 to 30% too narrow, by our tests."], "values": {"mean_charges_e": {"In": 1.06, "Ga": 0.66, "S": -0.99}, "charges_of_unlike_sites_e": {"In1": 0.96, "In2": 0.97, "In3": 0.92, "In4": 1.45, "In5": 0.98, "S1": -1.0, "S2": -0.98, "S3": -0.96, "S4": -1.0, "S5": -0.98, "S6": -1.02}, "mean_basin_volumes_Å3": {"In": 21.0, "Ga": 23.6, "S": 28.7}}, "structure": {"cell": {"a": 8.831, "b": 3.923, "c": 17.421, "beta": 93.78}, "sites": [["In", "2e", 0.0364, 0.25, 0.1251], ["In", "2e", 0.1116, 0.25, 0.6182], ["In", "2e", 0.3124, 0.25, 0.5005], ["In", "2e", 0.657, 0.25, 0.9514], ["In", "2e", 0.7582, 0.25, 0.1863], ["Ga", "2e", 0.3311, 0.25, 0.2907], ["S", "2e", 0.0588, 0.25, 0.3646], ["S", "2e", 0.1649, 0.25, 1.0007], ["S", "2e", 0.3124, 0.25, 0.7326], ["S", "2e", 0.5342, 0.25, 0.087], ["S", "2e", 0.5965, 0.25, 0.5762], ["S", "2e", 0.7945, 0.25, 0.8212]], "relaxed_in": "r²SCAN", "starting_structure": "a guess, made by putting other elements into another crystal's structure, and relaxing or resizing it with learned potentials"}, "ground_state": {"method": "r²SCAN", "program": "our DFT code", "energy_above_hull_meV_per_atom": 79, "magnetic_order": "none"}, "run_times": {"this_property": ["Our DFT code, r²SCAN single point with Bader charges (24 atoms, 80 k-points): 23 s on 16 vCPUs (AMD EPYC)."]}}